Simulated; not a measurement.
{"film": "amorphous In–Ga–Zn oxide (In:Ga:Zn = 2:2:1)", "defect": "one added Cl", "series": "Added Cl atoms in amorphous In–Ga–Zn oxide (In:Ga:Zn = 2:2:1), from site to site", "method": "Plane-wave PAW DFT in our DFT code, at the one k-point (¼, ¼, ¼) and at the film's own fixed lattice. r²SCAN found the structures, with the middle of a smooth cutoff at 330 eV in the searches and then at 540 eV. HSE06, DD-PBE0 and HISS are single points at those structures, at 510 eV. DD-PBE0 has 1/ε∞ = 0.278 of exact exchange, by the film's calculated ε∞, and HISS is a double range-separated hybrid. An even number of electrons was relaxed without spin, and then tested for a lower magnetic state in r²SCAN, but not in the hybrids. \"HSE06, relaxed\" is no single point, but has each structure converged again in HSE06. At each charge DFT relaxed starting structures about the site. Where a first round of those gave a form of the wanted sort, with an even number of electrons, a learned potential proposed more. The lowest form of that sort was taken, which needn't be the lowest in the cell. Where hops were searched, it then settled, step by step, into any lower minimum that it reaches with its charge kept, either over less than 0.2 eV or, if that minimum is no hop away, by a way no higher than its lowest hop. The film wasn't annealed about it. Only the ion Cl⁻ was searched, between the film's atoms or in the place of an O that it pushes out. The first starts lay within about 3.5 Å of the chosen O, and were followed wherever they relaxed to. A hop moves the defect by over 1.5 Å, or changes which anions are bonded to each other. It keeps its charge all the way, and in r²SCAN has a barrier back of at least 0.15 eV. Ways on which the charge leaves for a band weren't aimed at, and don't count. A move of under 2.5 Å counts only if the ion both loses a metal and gains one. Changing places with an O was hardly searched. A hop may only cross the void that it's in, and leaving that can take several times as much, so the lowest doesn't show how mobile it is. A hop's barrier is r²SCAN's highest saddle over the start, with no zero-point energy or correction for images. Where it has several, those within 0.1 eV of that one were tested too, and some lower ones, as where its prefactor is large. Its rate adds the waiting time over any of them that lengthens the wait by a quarter or more in some method. An untested one may still be the slowest. A rate is along that one way, and counts no time in any minimum but the start. A hop's end may fall further. A single hop may be undone, so these aren't the activation energies of diffusion. Climbing-image nudged elastic bands (NEBs) ran towards the likeliest neighbouring minima. A saddle was sought at each hump, and any that converged was relaxed down both sides, until saddles, or NEBs with no hump, joined the two ends, or a few rounds had run. The lowest hops found are given, with each sort of end in turn. Rates are from harmonic transition-state theory with quantum modes and no thermal expansion, times Skodje and Truhlar's tunnelling factor for a parabolic barrier. A prefactor is one saddle's rate divided by exp(−barrier/kT), so it includes the zero-point energy, which the barrier leaves out. Every method's rate has r²SCAN's prefactor, in which any other mode within 15 cm⁻¹ of zero counts as 15. The modes are the whole cell's, at the lower cutoff. Structures and charges are r²SCAN's. A way that was still unjoined after a few rounds of NEBs was dropped, unless those put it under every joined hop, in which case more were run. In, Ga and Zn count as bonded to O, F or N within 2.65, 2.35 and 2.5 Å, and to Cl within 0.35 more. Two anions are bonded within 2.1 Å, or 2.3 with Cl. A metal's count of O leaves out an added O₂. Its bond to O is broken or made if it passes that length by 0.15 Å on both sides.", "film's_making": "The film is modelled by 8 cubic, periodic and stoichiometric cells of 168 atoms, with no surface and no hydrogen of their own. A learned potential cooled each from a melt, at 10 K/ps from 1,900 to 700 K, at no pressure. r²SCAN relaxed the cells to zero pressure, though a cube keeps a shear stress of about 1 GPa, and aged them: it put a vacancy (neutral, and +2) or a proton at each O, or a hydride beside each metal atom, relaxed, undid that and relaxed again, and kept any form that was over 0.04 eV lower with no O–O or metal–metal bond. A wider search can still find lower ones. A sputtered or ALD film isn't made so, and its structure may differ.", "known_errors": "At 14 sites of seven such defects in two compositions, r²SCAN's search was repeated with about twice the starts and paths. Two, of F and Cl in an O's place, found lower starts and hadn't ended. Of the others' 14 lowest barriers, eight stayed within 0.05 eV, and six fell, by 3 to 23%, so a lower hop is often missed. Converged again in cells four times as large, in r²SCAN at the lower cutoff, 13 barriers moved by 0.06 eV (root mean square; 4% of their mean), and one of them by about 20%. Another, which moves 26 atoms, didn't converge there. At the same structures, 94 r²SCAN barriers, none of them O₂'s, differed in VASP by 0.05 eV (root mean square; 4% of their mean), and the oxide ion's by 9%. Against the RPA at the same structures, 131 barriers of F, Cl, N₂ and the oxide ion differed by 8% in r²SCAN, 4% in HSE06, 5% in DD-PBE0 and 14% in HISS (root mean squares, over their mean of 1.3 eV). These defects' prefactors weren't tested, and nor was the harmonic approximation.", "lab_check": "We know of no measured barrier or rate that is surely this defect's, so these values are unchecked.", "cell": {"atoms": "In28 Ga28 Zn14 O98", "side_Å": 13.03, "film's_density_g/cm³": 5.88}, "site": "cell 6, site 84, an O that was chosen at random, apart from its cell's others", "charges": [{"charge": "−1", "start": {"it_is": "a chloride ion", "its_anions": [{"atom": "Cl", "its_metals_(and_how_many_O_each_has)": "In at 2.60 Å (5 O), In at 2.61 Å (5 O), In at 2.65 Å (5 O), In at 2.86 Å (5 O)", "Bader_charge_e": -0.66}]}, "search": "21 relaxations at neighbouring places, 26 NEBs and 14 saddles, some of which may be the same", "hops": [{"hop": "Cl moves to another place", "its_move_Å": 1.72, "its_metals": {"kept": "In2", "lost": "In2", "gained": "In"}, "saddles_on_the_way": 2, "film's_change": {"furthest_move": "O by 2.81 Å", "move_over_0.5_Å": "5 O, 1 Cl and 1 In", "bonds_broken": "3 In–O and 1 Ga–O", "bonds_made": "3 In–O and 1 Ga–O"}, "saddle": {"its_unstable_mode_moves_most": "O", "its_anions": [{"atom": "Cl", "its_metals_(and_how_many_O_each_has)": "In at 2.45 Å (4 O), In at 2.65 Å (5 O)", "Bader_charge_e": -0.67}], "moving_O's_metals": "Ga at 1.82 Å (4 O), In at 2.14 Å (5 O), In at 2.14 Å (4 O)", "atoms_within_3.5_Å_of_the_moving_O_xyz": "O 0.00 0.00 0.00; Ga -1.47 -0.74 -0.77; In 0.62 1.99 -0.47; In 1.56 -0.60 1.34; O 2.09 1.31 0.86; O -1.50 0.28 -2.28; O -2.95 -0.01 0.13; Cl 1.34 -2.83 0.32; O -1.81 -2.51 -0.87; O -1.25 -2.24 2.01; In -2.48 -0.62 2.37", "imaginary_wavenumber_cm⁻¹": 48}, "end": {"it_is": "a chloride ion", "its_anions": [{"atom": "Cl", "its_metals_(and_how_many_O_each_has)": "In at 2.48 Å (4 O), In at 2.74 Å (5 O), In at 2.96 Å (4 O)", "Bader_charge_e": -0.67}]}, "end_over_the_start_eV": {"r²SCAN": 1.03, "HSE06": 1.27, "DD-PBE0": 1.36, "HISS": 1.73, "HSE06, relaxed": 1.15}, "barrier_eV": {"r²SCAN": 1.42, "HSE06": 1.47, "DD-PBE0": 1.49, "HISS": 1.59, "HSE06, relaxed": 1.45}, "barrier's_range_across_methods": {"eV": 0.17, "percent_of_their_mean": 12}, "zero-point_change_eV": -0.01, "rates": {"100 °C": {"prefactor_THz": 18.0, "log10_of_the_rate_per_second": {"r²SCAN": -5.9, "HSE06": -6.6, "DD-PBE0": -6.9, "HISS": -8.2, "HSE06, relaxed": -6.3}, "range_in_decades": 2.3}, "250 °C": {"prefactor_THz": 19.0, "log10_of_the_rate_per_second": {"r²SCAN": -0.4, "HSE06": -0.9, "DD-PBE0": -1.1, "HISS": -2.0, "HSE06, relaxed": -0.7}, "range_in_decades": 1.7}, "400 °C": {"prefactor_THz": 19.0, "log10_of_the_rate_per_second": {"r²SCAN": 2.7, "HSE06": 2.3, "DD-PBE0": 2.1, "HISS": 1.4, "HSE06, relaxed": 2.4}, "range_in_decades": 1.3}}, "notes": ["In HISS there is little or no barrier back, so the end wouldn't last."]}, {"hop": "Cl moves to another place", "its_move_Å": 3.93, "its_metals": {"kept": "In", "lost": "In3", "gained": "In"}, "saddles_on_the_way": 3, "film's_change": {"furthest_move": "Cl by 3.93 Å", "move_over_0.5_Å": "1 Cl, 4 O and 2 In", "bonds_broken": "2 In–O and 1 Zn–O", "bonds_made": "1 In–O"}, "saddle": {"its_unstable_mode_moves_most": "O", "its_anions": [{"atom": "Cl", "its_metals_(and_how_many_O_each_has)": "In at 2.46 Å (4 O), In at 2.94 Å (5 O)", "Bader_charge_e": -0.67}], "moving_O's_metals": "Ga at 1.82 Å (4 O), Zn at 1.92 Å (5 O), In at 2.20 Å (5 O)", "atoms_within_3.5_Å_of_the_moving_O_xyz": "O 0.00 0.00 0.00; Ga 0.78 -1.48 -0.70; Zn -0.93 0.42 1.62; In -1.07 1.01 -1.63; O 2.28 -0.44 -1.08; O -2.24 1.37 0.08; Zn 2.35 0.90 0.79; O -1.51 -2.43 -0.52; O 0.64 1.91 -2.20; O 1.03 -2.82 0.60; O -2.05 -1.12 2.17; Ga -2.81 -1.69 0.56; O -0.81 2.22 2.36; O -1.20 -0.42 -3.12; O 2.60 -0.77 2.00; O 0.08 -0.18 3.42; O 0.59 -2.58 -2.22; Zn 2.02 0.77 -2.71", "imaginary_wavenumber_cm⁻¹": 73}, "end": {"it_is": "a chloride ion", "its_anions": [{"atom": "Cl", "its_metals_(and_how_many_O_each_has)": "In at 2.63 Å (4 O), In at 2.66 Å (6 O)", "Bader_charge_e": -0.69}]}, "end_over_the_start_eV": {"r²SCAN": 1.4, "HSE06": 1.63, "DD-PBE0": 1.7, "HISS": 2.03, "HSE06, relaxed": 1.62}, "barrier_eV": {"r²SCAN": 1.99, "HSE06": 2.16, "DD-PBE0": 2.23, "HISS": 2.52, "HSE06, relaxed": 2.14}, "barrier's_range_across_methods": {"eV": 0.53, "percent_of_their_mean": 24}, "zero-point_change_eV": -0.09, "rates": {"100 °C": {"prefactor_THz": 3400.0, "log10_of_the_rate_per_second": {"r²SCAN": -11.3, "HSE06": -13.6, "DD-PBE0": -14.6, "HISS": -18.5, "HSE06, relaxed": -13.3}, "range_in_decades": 7.2}, "250 °C": {"prefactor_THz": 2500.0, "log10_of_the_rate_per_second": {"r²SCAN": -3.7, "HSE06": -5.4, "DD-PBE0": -6.1, "HISS": -8.9, "HSE06, relaxed": -5.2}, "range_in_decades": 5.1}, "400 °C": {"prefactor_THz": 2300.0, "log10_of_the_rate_per_second": {"r²SCAN": 0.5, "HSE06": -0.8, "DD-PBE0": -1.3, "HISS": -3.5, "HSE06, relaxed": -0.6}, "range_in_decades": 4.0}}, "notes": ["Its prefactor is unusually large, as the modes are much softer at the saddle. The harmonic rate may be too high, or another of its saddles may limit it."]}], "barriers_of_the_other_hops_that_were_found,_in_r²SCAN_at_the_lower_cutoff_eV": [2.33, 2.34, 2.67], "notes": ["r²SCAN's search also met a minimum 0.43 eV under the start, with the defect 7.1 Å away and 11 of the atoms moved by over 0.5 Å."]}], "note_on_the_runs": "A run of rough relaxations has up to four, with the time of all and the steps of the longest.", "run_times": ["rough r²SCAN relaxations of a search, in our DFT code, 6 runs (169 atoms): 177 to 2,093 s each on 4 vCPUs (AMD EPYC, Intel Xeon).", "rough r²SCAN bands, with their saddles and descents, in our DFT code, 26 runs (169 atoms): 235 to 7,695 s each on 4 vCPUs (AMD EPYC, Intel Xeon).", "r²SCAN saddle search and single point, in our DFT code, 2 runs (169 atoms): 226 to 284 s each on 8 vCPUs (AMD EPYC, Intel Xeon).", "single points in HSE06, DD-PBE0, HISS, with the search for lower states, in our DFT code, 4 runs (169 atoms): 45 to 62 s each on one H100.", "HSE06 saddle search and single point, in our DFT code, 2 runs (169 atoms): 44 to 96 s each on one H100.", "r²SCAN relaxation and single point, in our DFT code, 2 runs (169 atoms): 193 to 535 s each on 8 vCPUs (AMD EPYC, Intel Xeon).", "HSE06 relaxation and single point, in our DFT code, 2 runs (169 atoms): 36 to 40 s each on one H100.", "the whole cell's rough r²SCAN force constants, by finite differences, in our DFT code, 3 runs (169 atoms): 206 to 219 s each on one H100."]}